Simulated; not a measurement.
{"formula": "RhPt3Bi4", "space_group": "P2/m", "property": "Bader charges", "method": {"name": "r²SCAN, with Bader's analysis of the density", "program": "our DFT code", "known_error": "In our tests on over 100 crystals, our DFT code's and VASP's mean charges of an element differed by 0.01 e in the median, and by about 0.3 e at most, in perchlorates, where our DFT code's match a calculation with all the electrons."}, "notes": ["Sites are numbered by element in the order of the structure's list, and are given only where an element's atoms differ by 0.05 e or more.", "A Bader charge is not an oxidation state: in a salt it's usually smaller, and in an alloy it also counts how the atoms share the space.", "Our own script averages the atoms' charges, and gives any maximum of the density on a bond between two like atoms of a non-metal or metalloid to those atoms.", "Electrons between the atoms, as in an electride, count as an atom's unless the density has a maximum there.", "The values leave out spin–orbit coupling."], "values": {"mean_charges_e": {"Rh": -0.45, "Pt": -0.71, "Bi": 0.65}, "charges_of_unlike_sites_e": {"Pt1": -0.77, "Pt2": -0.7, "Pt3": -0.68}, "mean_basin_volumes_Å3": {"Rh": 19.3, "Pt": 22.4, "Bi": 23.4}}, "structure": {"cell": {"a": 5.578, "b": 4.309, "c": 7.497, "beta": 90.14}, "sites": [["Rh", "1a", 0, 0, 0], ["Pt", "1d", 0.5, 0, 0], ["Pt", "1f", 0, 0.5, 0.5], ["Pt", "1h", 0.5, 0.5, 0.5], ["Bi", "2m", 0.2475, 0, 0.3279], ["Bi", "2n", 0.2433, 0.5, 0.8377]], "relaxed_in": "r²SCAN", "starting_structure": "a guess, made by putting other elements into another crystal's structure, and relaxing or resizing it with learned potentials"}, "ground_state": {"method": "r²SCAN", "program": "our DFT code", "energy_above_hull_meV_per_atom": 5, "magnetic_order": "none"}, "run_times": {"this_property": ["Our DFT code, r²SCAN single point with Bader charges (8 atoms, 480 k-points): 13 s on 16 vCPUs (AMD EPYC)."]}}